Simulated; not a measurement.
{"formula": "MnFe3Co8Ga4", "space_group": "R-3m", "property": "magnetic ground state among collinear orders", "method": {"name": "r²SCAN", "program": "dft", "known_error": "On metals of V to Ni other than oxides and halides in our tests, it told rightly whether a magnet has a net moment or is an antiferromagnet in 82 of 96, made strong magnets' net moments 14% too large on average, and gave moments to 13 of 22 that have no magnetic order. Its competing phases and elements may have used any of our builds. Put on one zero, their energies agreed within 0.13 meV per atom in nine of ten, but about one magnetic run in fifty ended in another state."}, "notes": ["The moments are spins alone, and a site's is that within a sphere whose radius is about 0.4 of its atom's shortest bond.", "A label such as Fe1 counts that element's sites, in the structure's order.", "Moments that are too large can reverse the polarisation's sign, as they do in iron.", "In our tests r²SCAN made most magnetic metals' net moments too large, a few by over half. A weak moment can be several times too large, and even a large one may not be real."], "caution": "Some of these results are doubtful; see the notes after them.", "structure": {"cell": {"a": 4.011, "c": 39.306}, "sites": [["Mn", "3a", 0, 0, 0], ["Fe", "3b", 0, 0, 0.5], ["Fe", "6c", 0, 0, 0.25], ["Co", "6c", 0, 0, 0.0632], ["Co", "6c", 0, 0, 0.1874], ["Co", "6c", 0, 0, 0.3117], ["Co", "6c", 0, 0, 0.4375], ["Ga", "6c", 0, 0, 0.1251], ["Ga", "6c", 0, 0, 0.3744]], "relaxed_in": "r²SCAN", "starting_structure": "a guess, made by putting other elements into another crystal's structure, and relaxing or resizing it with learned potentials"}, "values": {"magnetic_order": "ferromagnetic", "kind_of_order_is_decided_in_this_method": true, "net_moment_μB_per_formula_unit": 20.1, "magnetisation_T": 1.28, "site_moments_μB": {"Mn": 3.06, "Fe1": 2.95, "Fe2": 2.92, "Co1": 1.26, "Co2": 1.3, "Co3": 1.07, "Co4": 1.32, "Ga1": -0.06, "Ga2": -0.07}, "spin_polarisation_at_fermi_level_percent": -7, "list_of_orders": [{"order": "parallel spins", "energy_meV_per_magnetic_atom": 0}, {"order": "spins opposed in all of the Co3–Fe2 pairs at 2.42 Å, none of the Co1–Fe2 pairs at 2.45 Å, none of the Co2–Fe1 pairs at 2.46 Å, none of the Co4–Fe1 pairs at 2.46 Å and none of the Co1–Co4 pairs at 2.82 Å", "energy_meV_per_magnetic_atom": 60}, {"order": "spins opposed in none of the Co3–Fe2 pairs at 2.42 Å, none of the Co1–Fe2 pairs at 2.45 Å, none of the Co2–Fe1 pairs at 2.46 Å, all of the Co4–Fe1 pairs at 2.46 Å and none of the Co1–Co4 pairs at 2.82 Å", "energy_meV_per_magnetic_atom": 78}]}, "ground_state": {"method": "r²SCAN", "program": "dft", "energy_above_hull_meV_per_atom": 0}, "notes_on_the_results": {"notes": ["By their coarse meshes of k-points, the list's energies can be several meV off.", "The polarisation is averaged over about 0.1 eV, and is negative since it favours the minority spin.", "This is the lowest state found from 51 collinear starts. The list's distances and energies, per Mn or Fe or Co atom, are from rougher runs with fewer k-points, on the structure relaxed from parallel spins. With the two compared states relaxed and with the full k-points, the best other state lies 49 meV per Mn or Fe or Co atom higher. The list leaves out further states, from +123 up."]}}